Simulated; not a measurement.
{"reaction": "WHCl4 + BH3 → WH2Cl3 + BH2Cl", "what": "Exchange of ligands in the gas: Cl on W changes places with H on the B of BH3.", "about": "One reaction of two uncharged molecules in the gas. The first is a precursor for atomic layer or chemical vapour deposition, a fragment of one or the product of its earlier exchanges, and the other a co-reactant, etchant, by-product or radical that it may meet. Such reactions run where doses overlap, and are only analogues of those on a surface. The reaction was listed by rule, so the same pair may react faster in another way, and its molecules may never have been made. Each is taken as a monomer, though some, such as BH3 and many of Al's, dimerise. Formulas show which atoms are joined, and no multiple bonds.", "method": {"program": "PySCF 2.15.1, in Gaussian basis sets with density fitting. Elements beyond Kr have scalar-relativistic core potentials, and lighter ones no relativity.", "search": "The learned potential OrbMol-v2 searched each molecule's shapes, conformers and spins. It sought the path from random guesses with the bonds half made, and by drawing the free molecules together, and followed each saddle down on both sides. Isomers of one complex are taken to interconvert freely.", "structures": "The lowest few forms of each molecule and the lowest path's saddles were relaxed in ωB97X-D3(BJ), in def2-TZVP with def2-SVP on C and H. So were that path's intermediates, and the reactants' complex and the deepest one where the potential binds them by over 34 kJ/mol, in one whole spin. That functional also gave the harmonic vibrations (by finite differences), the dipoles, the Mayer bond orders and the Hirshfeld charges, whose free atoms are spherical, spin-restricted Hartree–Fock ones. A structure that is marked as repeated is ωB97X-V's instead, as are its vibrations.", "energies": "Single points on those structures in def2-TZVPD, with no counterpoise correction. ωB97M-V is the main method, and each molecule has the spin that is lowest in it. Open shells are unrestricted, and so is a singlet saddle, pair's complex or molecule with a partly filled d shell, where ωB97X-D3(BJ) finds that lower. Those states were tested for stability only in that functional, from which the others start. The d⁰ molecules of Cr, Ru and Os were tested too, unless a doubt says otherwise, but are taken as open shells only where all four functionals prefer that by 8 kJ/mol or more, since exact exchange favours it. Other singlet molecules are restricted and untested. r²SCAN has no exact exchange, and usually puts barriers too low. Spin–orbit coupling is left out, but for the levels of free O, OH and halogen atoms, which are from separate first-order PBE0 runs in our DFT code.", "CCSD(T)": "On restricted Hartree–Fock orbitals with a frozen core, in def2-TZVPP, plus MP2's change on going to def2-QZVPP. It isn't extrapolated to a complete basis. Transition metals' outer s and p shells, and the d shells of Ga to Br and In to I, are correlated in these valence bases with no counterpoise correction, which overbinds their saddles and complexes (by up to 26 kJ/mol, or 39%, in a few tests in MP2).", "thermal_terms": "Ideal gases at 1 bar, of rigid rotors with unscaled harmonic vibrations, each in one conformer. The entropy of modes under about 100 cm⁻¹ is damped by Grimme's formula. All the methods share these terms.", "rates": "Transition-state theory from the free reactants over each saddle, with Eckart's tunnelling. That is in series with their meeting, as hard spheres 5 Å across, and with the products' parting, by detailed balance with such a meeting (or for a single product, with its falling apart at kT/h). They're forward rates, in the limit of high pressure, with any complex in a steady state. An error of 10 kJ/mol changes one eightfold at 300 °C. The shared entropies' error can be tenfold too, and isn't in the spread."}, "known_errors": ["Against measurements on small molecules, ωB97M-V missed three of our five marks. Its reaction enthalpies are off by 7 kJ/mol on average (8%) in 27 cases with no transition metal, which passed, and by 20 (24%) in 14 with one, which missed. Its 16 rates of abstraction are off threefold on average, which passed. Its 12 other rates are off twentyfold, and their changes between like cases by 106%, which missed. The worst are its only two of transition metals: Ti(NMe2)4 with NH3 is ten million times too slow, for no known reason, and Fe(CO)4 with H2, which changes spin, 20,000 times too fast. Its 20 activation energies are off by 7 kJ/mol (42%), which missed. In that order CCSD(T), which lacks that Ti case, is off by 6%, 16%, elevenfold, eightfold and 21%. Four more cases have no calculated rate. Nearly all the rates are of silanes and germanes, and none is of Mo, W, Ru, Rh or Ir, nor of an exchange between centres, a silylation, an addition to an oxo or a transfer of O.", "In 47 random cases with a rate, most of them small, a separate search from other random starts gave one over ten times higher in 1 (2%), by 300,000 times, and over ten times lower in 2.", "DFT refines only the potential's lowest saddle for a stage, unless that fails. "], "molecules": {"WHCl4": {"spin": "doublet", "reacting_bonds": ["W–Cl 2.25 Å, order 1.18"], "charges_e": ["W +0.49"], "dipole_D": 1.07, "symmetry_number": 1}, "BH3": {"spin": "singlet", "reacting_bonds": ["B–H 1.20 Å, order 0.98"], "charges_e": ["B +0.18"], "dipole_D": 0.0, "symmetry_number": 6}, "WH2Cl3": {"spin": "doublet", "reacting_bonds": ["W–H 1.67 Å, order 0.92"], "charges_e": ["W +0.44"], "dipole_D": 0.57, "symmetry_number": 1}, "BH2Cl": {"spin": "singlet", "reacting_bonds": ["B–Cl 1.74 Å, order 1.32"], "charges_e": ["B +0.17"], "dipole_D": 0.64, "symmetry_number": 2}}, "reaction_enthalpy_at_298_K_kJ_mol": {"ωB97M-V": -27.5, "PW6B95-D3(BJ)": -19.5, "PBE0-D3(BJ)": -24.4, "r²SCAN-D4": -17.0, "CCSD(T)": -25.7, "range": "10.5 kJ/mol, 46% of their mean size", "signs": "agree"}, "of_which_zero_point_kJ_mol": 0.3, "reaction_entropy_at_298_K_J_mol_K": 27.3, "ωB97M-V_reaction_free_energy_at_1_bar_kJ_mol": {"100 °C": -37.6, "200 °C": -40.3, "300 °C": -42.9, "400 °C": -45.5}, "paths": [{"whole_spin": "doublet", "tries": 192, "path": "The lowest that one search found. A lower one may exist.", "another_search": "Those tries were in two searches, and the other's path is 0.0 powers of ten slower at 300 °C in ωB97M-V.", "stages": [{"repeated": "So it was repeated in ωB97X-V, which gave any structure and vibrations here.", "no_barrier": "On the potential the free reactants can fall together into the products' complex with no barrier. ωB97X-V single points at 24 places on that approach, from +0 to -88 kJ/mol over those molecules in their lowest spins (with the zero of the first run), show none over 4 kJ/mol, though one between two of them wouldn't show, and that functional and basis tend to bind more than ωB97M-V does."}]}], "rates": {"no_saddle": "The methods enter only by the reaction's free energy, so their agreement says nothing of the rate's error.", "°C": [100, 200, 300, 400], "log10_rate_constant_cm3_per_molecule_and_s": {"hard spheres": [-9.2, -9.2, -9.1, -9.1]}, "ωB97M-V_log10_chance_per_collision": [0.0, 0.0, 0.0, 0.0], "ωB97M-V_limited_at_300_°C_by": "the reactants' meeting, so this is only a ceiling, and the need to line up can make the real rate far lower"}, "doubts": ["An open 5d shell has strong spin–orbit coupling, which is left out, and can move these energies by tens of kJ/mol.", "Some of these results are doubtful; see the notes after them."], "notes_on_the_results": {"doubts": ["WH2Cl3 has an imaginary mode, of 80i cm⁻¹, which is counted as real. A lower structure may lie near."]}, "run_times": ["search over shapes, conformers and spins, with the learned potential OrbMol-v2, 4 runs (4 to 6 atoms): 12 to 18 s each on 4 vCPUs (AMD EPYC).", "ωB97X-D3(BJ) relaxations and vibrations, and single points in four functionals, in PySCF, 3 runs (6 atoms): 802 to 1,281 s each on 16 vCPUs (AMD EPYC).", "ωB97X-D3(BJ) relaxations and vibrations, and single points in four functionals, in PySCF, 2 runs (4 atoms): 14 to 18 s each on 4 vCPUs (AMD EPYC).", "search for a reaction's path, with the learned potential OrbMol-v2, 2 runs (10 atoms): 139 to 238 s each on 16 vCPUs (Intel Xeon).", "ωB97X-D3(BJ) single points along a path, in PySCF (10 atoms): 1,309 s on 8 vCPUs (Intel Xeon).", "ωB97X-D3(BJ) saddle search and vibrations, and single points in four functionals, in PySCF (10 atoms): 3,386 s on 8 vCPUs (AMD EPYC).", "ωB97X-D3(BJ) relaxation of a complex, its vibrations, and single points in four functionals, in PySCF, 3 runs (10 atoms): 1,398 to 2,598 s each on 8 vCPUs (AMD EPYC).", "ωB97X-V relaxation of a complex, its vibrations, and single points in four functionals, in PySCF, 3 runs (10 atoms): 1,492 to 1,771 s each on 32 vCPUs (AMD EPYC, Intel Xeon).", "CCSD(T) in a triple-zeta basis, and MP2 in that and a quadruple-zeta one, in PySCF (10 atoms): 6,044 s on 32 vCPUs (AMD EPYC).", "ωB97X-D3(BJ) single points along a path, and a saddle search from its top, in PySCF (10 atoms): 1,941 s on 8 vCPUs (AMD EPYC).", "ωB97X-V single points along a path, in PySCF (10 atoms): 1,505 s on 32 vCPUs (AMD EPYC).", "CCSD(T) in a triple-zeta basis, and MP2 in that and a quadruple-zeta one, in PySCF (6 atoms): 2,013 s on 16 vCPUs (AMD EPYC).", "CCSD(T) in a triple-zeta basis, and MP2 in that and a quadruple-zeta one, in PySCF, 2 runs (4 atoms): 5 to 42 s each on 4 vCPUs (AMD EPYC).", "search for forms with the ligands in other places, with the learned potential OrbMol-v2 (6 atoms): 30 s on 4 vCPUs (Intel Xeon).", "CCSD(T) in a triple-zeta basis, and MP2 in that and a quadruple-zeta one, in PySCF (6 atoms): 2,038 s on 8 vCPUs (AMD EPYC)."]}